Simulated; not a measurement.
{"material": "P6/mmm YSi₂(10-11) on R-3 SbI₃(10-11)", "family": "metals on semiconductors and insulators", "design": {"substrate": "SbI3", "film": "YSi2 P6/mmm", "fit": 1}, "method": "One abrupt interface between two stoichiometric slabs in vacuum, at 0 K, with the film strained to the substrate. Indices are on the axes of each space group's standard setting. Each crystal was relaxed beforehand in r²SCAN+rVV10 in VASP. The learned potential PET-MAD ranked its faces and endings, and with D3 chose the arrangement, and but for magnetic metals and some other magnets set the film's thinning and inner displacements and each slab's far face, which DFT holds as they are. r²SCAN+rVV10 in our DFT code (PAW, 480 eV, dipole correction) relaxed up to 6 Å on each side of the interface, and the same atoms of each slab alone, for up to three pairs of endings. The values are those of the pair with the highest work of separation less the cost of its two cuts, which is the potential's less what the bare slabs gain in DFT. Band edges are those of the unstrained bulk crystals in HSE06, plus any spin–orbit shift from r²SCAN in VASP, lined up by the atoms' potentials in each slab's middle, and followed to the interface along any field there.", "check_against_measurements": {"summary": "The barriers were compared with published measurements on 249 pairs, whatever face was measured and with a pair's two barriers related by its measured gap, and were 0.45 eV off for electrons and 0.53 for holes (root mean square), with the largest misses on wide gaps. Their differences between two substrates under one metal beat predicting none, though for electrons only narrowly without the gaps of over 5 eV, but those between two metals on one substrate didn't: they were 0.44 eV off against 0.38, though 70% of those measured at 0.2 eV or more had the right sign. The works were compared with those of 62 pairs, mostly from liquid drops on ceramics or glass and then raised by 28% (the median by which the solid metals' calculated surface energies exceed their liquids' measured surface tensions), and were 0.76 J/m² too high on average, most of all on nitrides, SiC and diamond, and their differences were worse than predicting none (1.04 against 0.54 J/m²). The dipole is unchecked. Where two metals' barriers were calculated to differ by 0.65 eV or more, the measured difference was typically a third of that, so a ranking of metals is the calculation's, and may not hold in real contacts. The 25 electron barriers that were calculated at 0.6 eV or less, with 1.5 eV or more for holes, were 0.5 eV too low on average. About a fifth of the library was added after this comparison: most of its magnets, ordered alloys and semimetals, every crystal of over 24 atoms, and those with Pr, Nd or a noble gas. Eleven electron barriers with those metals, seven of them Cr's, were then 0.77 eV off, or 0.43 without Cr on BN, which was 2.2 eV too low. Three more were stopped unfinished.", "properties": {"electron barrier": {"bar": "missed, with an error in a change of substrate of 0.63 eV, against a bar of 0.40 and 1.31 for predicting no change", "least_change_taken_as_resolved": "0.65 eV"}, "hole barrier": {"bar": "missed, with an error in a change of substrate of 0.80 eV, against a bar of 0.40 and 1.71 for predicting no change", "least_change_taken_as_resolved": "0.8 eV"}}, "failed": {"a barrier's change between two metals on one substrate": "an error of 0.44 eV, against a bar of 0.40 and 0.38 for predicting no change", "work of separation": "an error in a change of 1.04 J/m², against a bar of 0.45 and 0.54 for predicting no change"}}, "known_limit": "Against measurements of liquid metals on crystals with a gap, this method's works of separation did worse than predicting no change. They are those of ideal, clean faces, and can be many times the measured ones, above all on diamond, SiC and nitrides. Our DFT code often warns that a k-mesh, which is shifted off Γ, lacks the crystal's symmetry. For 107 bulk crystals with that warning, the HSE06 gaps were within 0.1 eV of VASP's. Its effect on the slabs is untested.", "warnings": ["Nothing tests how far the two crystals would react in time, or whether this interface could be grown. Other faces, endings or oxygen contents can give very different values."], "caution": "Some of these results are doubtful; see the notes after them.", "substrate": {"formula": "SbI3", "space_group": "R-3", "lattice_lengths_A": [7.431, 7.431, 20.74], "face": "(10-11)", "cells_in_the_ending": 1, "outer_planes_before_relaxing": "I, I at 1.0 Å, Sb at 1.5 Å, I at 2.1 Å", "on_the_relaxed_bare_face": "each element's outermost atom lies at a depth of 0.0 Å for I and 1.6 Å for Sb", "hse06_gap_eV": 2.19, "r2scan_rvv10_gap_without_spin_orbit_coupling_eV": 2.27, "spin_orbit_coupling_included": true, "bare_ionisation_energy_eV": 6.31, "bare_electron_affinity_eV": 4.12}, "film": {"formula": "YSi2", "space_group": "P6/mmm", "lattice_lengths_A": [4.067, 4.067, 3.975], "face": "(10-11)", "cells_in_the_ending": 1, "outer_planes_before_relaxing": "Si, Y at 0.4 Å, Si at 0.9 Å, Si at 2.6 Å", "on_the_relaxed_bare_face": "each element's outermost atom lies at a depth of 0.0 Å for Si and 0.7 Å for Y", "note": "The lattice lengths are the unstrained crystal's, and the bare levels the strained film's.", "bare_work_function_eV": 4.09}, "fit": "5 cells of YSi₂(10-11) on 2 of SbI₃(10-11), with [01-1-1] along [1-10-1], in 107.6 Å² and 123 atoms; the film is strained by +1.9% and −2.2% in the plane and +0.8% along its normal", "values": {"electron_barrier_eV": 0.71, "hole_barrier_eV": 1.47, "work_of_separation_J_per_m2": 0.5, "shortest_distance_across_A": 2.77, "interface_dipole_eV": -0.74}, "standard_errors": {"work_of_separation_J_per_m2": 0.03, "electron_barrier_eV": 0.25, "hole_barrier_eV": 0.25, "interface_dipole_eV": 0.25, "shortest_distance_across_A": 0.08}, "definitions": {"electron_barrier_eV": "The substrate's conduction edge less the Fermi level.", "hole_barrier_eV": "The Fermi level less the substrate's valence edge.", "work_of_separation_J_per_m2": "The energy to part the interface into two relaxed slabs, with the film still strained.", "shortest_distance_across_A": "The shortest distance between an atom of the substrate and one of the film.", "interface_dipole_eV": "How far joining raises the film's levels against the substrate's, from where a common vacuum level puts them.", "standard_errors": "Rough allowances for tied endings, a field in a slab, charge in r²SCAN's bands or a semimetal's gap on the k-mesh. They aren't statistical, and leave out the method's own error."}, "search": ["the learned potential PET-MAD, with D3's dispersion, relaxed 32 placings of 2 pairs of endings, and has a work of separation of 0.56 J/m² for this one", "SbI₃ ends, before relaxing and in one cell of its face, in I, I at 1.0 Å, Sb at 1.5 Å, I at 2.1 Å", "YSi₂ ends, before relaxing and in one cell of its face, in Si, Y at 0.4 Å, Si at 0.9 Å, Si at 2.6 Å"], "other_endings": ["in the same DFT with SbI₃ ending in I, I at 2.0 Å, Sb at 2.5 Å, which ranks 0.06 J/m² behind: electron barrier 0.21 eV, hole barrier 1.98 eV, dipole −0.24 eV and work of separation 0.44 J/m², with a bare ionisation energy of 6.31 eV for SbI₃ and Si–Sb nearest across (its joined cell's furthest atom, of I, moved 3.84 Å; less sure, for a rearranged joined cell and the start of a reaction or of mixing)", "another pair of endings ties with the first, in this ranking or in the potential's alone, so its values could have come first"], "bonding": "shortest distance across 2.77 Å (Si–Sb, the film's atom first); contacts within 1.17 times their covalent radii and 0.7 Å of both atoms' shortest: Si–Sb 0.9 per nm² at 2.77 Å, Y–I 3.7 per nm² at 3.09–3.30 Å, Y–Sb 0.9 per nm² at 3.46 Å", "structure": {"cell_A": [[3.716, 7.239, 0.0], [-11.147, 7.239, 0.0], [0.0, 0.0, 44.8]], "symbols": "I I Sb I I Sb I I I I Sb I I Sb I I I I Sb I I Sb I I I I Sb I I Sb I I I I Sb I I Sb I I I I Sb I I Sb I I Si Y Si Si Y Si Si Y Si Si Y Si Si Y Si Si Y Si Si Y Si Si Y Si Si Y Si Si Y Si Si Y Si Si Y Si Si Y Si Si Y Si Si Y Si Si Y Si Si Y Si Si Y Si Si Y Si Si Y Si Si Y Si Si Y Si Si Y Si Si Y Si Si Y Si", "substrate_atoms": 48, "positions_from_the_learned_potential_A": [[-8.66, 11.73, 7.04], [-6.28, 8.44, 8.11], [-7.69, 13.76, 8.64], [-1.31, 5.07, 9.21], [-9.95, 9.1, 10.24], [-7.67, 7.47, 10.64], [2.49, 5.69, 11.13], [-6.23, 9.7, 12.24], [-1.2, 6.3, 13.24], [1.28, 3.09, 14.28], [-7.43, 8.66, 14.78], [2.48, 6.95, 15.35], [-6.19, 10.95, 16.27], [0.0, 2.0, 16.85], [-8.71, 7.57, 17.34], [1.2, 4.37, 18.38], [-5.0, 8.21, 19.4], [-2.46, 5.11, 20.29], [-0.16, 3.49, 20.8], [-8.84, 8.97, 21.59], [1.01, 5.62, 22.6], [-7.86, 11.03, 23.48], [-5.39, 9.35, 23.21], [-2.92, 6.72, 24.2], [-4.95, 4.49, 7.04], [1.16, 8.44, 8.11], [-3.98, 6.52, 8.64], [-5.03, 12.3, 9.21], [-2.52, 9.1, 10.24], [-0.24, 7.47, 10.64], [-4.94, 5.69, 11.13], [-2.51, 2.46, 12.24], [-8.63, 6.3, 13.24], [-2.44, 10.33, 14.28], [-0.0, 8.66, 14.78], [-4.95, 6.95, 15.35], [-2.48, 3.71, 16.27], [-3.72, 9.24, 16.85], [-1.28, 7.57, 17.34], [-6.23, 4.37, 18.38], [-1.25, 1.0, 19.4], [-6.2, 12.24, 20.22], [-4.0, 10.63, 20.78], [-1.17, 8.92, 21.62], [-6.12, 5.42, 22.71], [-3.77, 3.78, 23.2], [-1.28, 1.91, 23.62], [-5.74, 13.23, 23.96], [-2.02, 9.54, 37.76], [-4.6, 5.01, 37.04], [0.2, 9.31, 37.01], [-6.81, 5.19, 34.99], [-2.0, 9.45, 34.59], [-4.64, 5.08, 34.13], [-4.11, 3.55, 32.4], [-6.76, 4.99, 31.95], [-1.97, 9.31, 31.5], [-1.51, 7.77, 29.75], [-4.08, 3.45, 29.37], [-6.66, 4.89, 28.83], [-2.46, 10.78, 26.94], [-5.15, 12.19, 26.77], [-4.08, 3.21, 25.86], [1.69, 5.2, 37.76], [-0.88, 0.67, 37.04], [-7.24, 12.2, 37.01], [0.62, 8.09, 34.99], [1.71, 5.1, 34.59], [-0.93, 0.74, 34.13], [-7.83, 13.69, 32.4], [0.68, 7.88, 31.95], [1.75, 4.97, 31.5], [-8.9, 10.7, 29.74], [-7.81, 13.58, 29.36], [0.65, 7.75, 28.89], [1.11, 6.33, 27.07], [-1.5, 7.75, 26.72], [-7.88, 13.45, 26.2], [-5.74, 8.09, 37.76], [-4.6, 10.8, 37.04], [-3.52, 7.86, 37.01], [-6.81, 10.98, 34.99], [-5.72, 8.0, 34.59], [-4.64, 10.88, 34.13], [-4.11, 9.34, 32.4], [-6.76, 10.78, 31.95], [-5.68, 7.87, 31.5], [-5.11, 6.4, 29.71], [-4.06, 9.31, 29.37], [-6.71, 10.69, 28.93], [-6.2, 9.32, 27.1], [-8.86, 10.68, 26.71], [-4.05, 9.26, 26.22], [-2.02, 3.75, 37.76], [-0.88, 6.46, 37.04], [0.2, 3.52, 37.01], [-3.09, 6.64, 34.99], [-2.0, 3.66, 34.59], [-0.93, 6.53, 34.13], [-0.4, 5.0, 32.4], [-3.04, 6.43, 31.95], [-1.97, 3.52, 31.5], [-1.44, 1.96, 29.78], [-0.42, 4.87, 29.35], [-3.01, 6.23, 28.72], [-2.53, 4.63, 27.05], [-5.11, 6.44, 26.62], [-0.35, 4.71, 26.2], [-9.45, 6.64, 37.76], [-8.31, 9.36, 37.04], [-7.24, 6.41, 37.01], [0.62, 2.3, 34.99], [-9.44, 6.55, 34.59], [-8.36, 9.43, 34.13], [-7.83, 7.9, 32.4], [0.68, 2.09, 31.95], [-9.4, 6.42, 31.5], [-5.11, 12.18, 29.76], [-7.79, 7.82, 29.34], [0.71, 1.92, 28.86], [-9.95, 7.8, 27.02], [-1.45, 1.89, 26.7], [-7.74, 7.81, 26.09]], "relaxed_positions_A": [[-8.66, 11.73, 7.04], [-6.28, 8.44, 8.11], [-7.69, 13.76, 8.64], [-1.31, 5.07, 9.21], [-9.95, 9.1, 10.24], [-7.67, 7.47, 10.64], [2.49, 5.69, 11.13], [-6.23, 9.7, 12.24], [-1.2, 6.3, 13.24], [1.28, 3.09, 14.28], [-7.43, 8.66, 14.78], [2.48, 6.95, 15.35], [-6.19, 10.95, 16.27], [0.0, 2.0, 16.85], [-8.71, 7.57, 17.34], [1.2, 4.37, 18.38], [-4.98, 8.19, 19.37], [-2.45, 5.09, 20.28], [-0.13, 3.48, 20.83], [-8.81, 8.95, 21.55], [1.02, 5.62, 22.54], [-7.85, 11.0, 23.48], [-5.38, 9.37, 23.24], [-2.95, 6.75, 24.18], [-4.95, 4.49, 7.04], [1.16, 8.44, 8.11], [-3.98, 6.52, 8.64], [-5.03, 12.3, 9.21], [-2.52, 9.1, 10.24], [-0.24, 7.47, 10.64], [-4.94, 5.69, 11.13], [-2.51, 2.46, 12.24], [-8.63, 6.3, 13.24], [-2.44, 10.33, 14.28], [0.0, 8.66, 14.78], [-4.95, 6.95, 15.35], [-2.48, 3.71, 16.27], [-3.72, 9.24, 16.85], [-1.28, 7.57, 17.34], [-6.23, 4.37, 18.38], [-1.23, 0.97, 19.37], [-6.16, 12.24, 20.2], [-3.98, 10.62, 20.81], [-1.17, 8.92, 21.61], [-6.17, 5.4, 22.69], [-3.76, 3.79, 23.2], [-1.27, 1.92, 23.59], [-5.83, 13.24, 23.95], [-1.93, 9.49, 37.79], [-4.5, 4.96, 37.08], [0.29, 9.26, 37.05], [-6.72, 5.14, 35.03], [-1.91, 9.39, 34.62], [-4.55, 5.03, 34.17], [-4.02, 3.5, 32.44], [-6.66, 4.94, 31.99], [-1.88, 9.26, 31.53], [-1.5, 7.79, 29.75], [-4.06, 3.43, 29.41], [-6.64, 4.83, 28.84], [-2.54, 10.84, 26.81], [-5.18, 12.18, 26.81], [-4.1, 3.23, 25.9], [1.79, 5.15, 37.79], [-0.79, 0.62, 37.08], [-7.14, 12.15, 37.05], [0.71, 8.04, 35.03], [1.8, 5.05, 34.62], [-0.83, 0.69, 34.17], [-7.74, 13.64, 32.44], [0.77, 7.83, 31.99], [1.84, 4.92, 31.53], [-8.89, 10.69, 29.74], [-7.79, 13.58, 29.4], [0.68, 7.7, 28.92], [1.09, 6.38, 26.99], [-1.51, 7.73, 26.74], [-7.86, 13.46, 26.24], [-5.65, 8.04, 37.79], [-4.5, 10.75, 37.08], [-3.43, 7.81, 37.05], [-6.72, 10.93, 35.03], [-5.63, 7.95, 34.62], [-4.55, 10.82, 34.17], [-4.02, 9.29, 32.44], [-6.66, 10.73, 31.99], [-5.59, 7.82, 31.53], [-5.12, 6.37, 29.72], [-4.06, 9.29, 29.4], [-6.71, 10.69, 28.98], [-6.27, 9.36, 27.09], [-8.89, 10.7, 26.76], [-4.09, 9.21, 26.35], [-1.93, 3.7, 37.79], [-0.79, 6.41, 37.08], [0.29, 3.47, 37.05], [-3.0, 6.59, 35.03], [-1.91, 3.6, 34.62], [-0.83, 6.48, 34.17], [-0.31, 4.95, 32.44], [-2.95, 6.38, 31.99], [-1.88, 3.47, 31.53], [-1.46, 1.97, 29.76], [-0.39, 4.87, 29.37], [-3.0, 6.24, 28.79], [-2.55, 4.71, 27.06], [-5.1, 6.4, 26.66], [-0.38, 4.75, 26.18], [-9.36, 6.59, 37.79], [-8.22, 9.3, 37.08], [-7.14, 6.36, 37.05], [0.71, 2.25, 35.03], [-9.34, 6.5, 34.62], [-8.27, 9.38, 34.17], [-7.74, 7.85, 32.44], [0.77, 2.04, 31.99], [-9.31, 6.37, 31.53], [-5.08, 12.19, 29.75], [-7.76, 7.81, 29.36], [0.69, 1.93, 28.87], [-9.99, 7.82, 27.02], [-1.48, 1.91, 26.74], [-7.8, 7.83, 26.08]], "largest_force_eV_per_A": 0.034}, "notes_on_the_results": {"warnings": ["The slab of SbI₃ carries a field, by which its levels are put 0.12 eV lower at the interface than in its middle. The values are less sure for that."]}, "run_times": ["structure search with the learned potential PET-MAD and D3 (123 atoms): 209 s on 16 vCPUs (Intel Xeon).", "r²SCAN+rVV10 potentials and edges of a bulk crystal in our DFT code (8 atoms): 7 s on 16 vCPUs (AMD EPYC).", "HSE06 band edges of a bulk crystal in our DFT code (8 atoms): 41 s on 16 vCPUs (Intel Xeon).", "r²SCAN+rVV10 relaxation of a slab in our DFT code, 5 runs (48 to 123 atoms): 49 to 977 s each on 16 vCPUs (AMD EPYC, Intel Xeon).", "r²SCAN+rVV10 single point of a slab in our DFT code, 5 runs (48 to 123 atoms): 69 to 458 s each on 16 vCPUs (AMD EPYC, Intel Xeon)."]}